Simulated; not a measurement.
{"series": "Adsorption of the compounds MF4 on amorphous HfO₂ with 6.7 OH per nm²", "what_changes": "the central atom M", "about": "These values are gathered from the members' own records, and the series may have further members that aren't given here. A pair of members is compared in the methods that have both. The methods disagree on it if two put it in opposite orders, each by more than any stated margin, and it's otherwise too close to tell if one is within that margin. Signs are counted likewise. A percentage is null where the mean size is within the margin. Agreement between methods doesn't show that they're right.", "quantities": [{"quantity": "adsorption energy, in eV", "methods_and_checks": ["Plane-wave PAW DFT, with one adsorbate in a periodic slab's cell. A learned potential proposed the poses, r²SCAN+rVV10 relaxed the best, and the other functionals took its lowest structure, which they relaxed again on metals and left as it was elsewhere, so another form may be lower in them. Each value is for the lowest structure found in which the adsorbate stays whole, counted from the clean slab and the free adsorbate, and is negative for binding. A member that reacted in every start, or in effect in its lowest structure, is missing. Reactions weren't searched for and no barrier was calculated, so a member with no remark on a lower product may be only metastable too. Members can also differ in their cell, as each one's coverage shows, and unlike surfaces in their slab's thickness and in how fully they're ended."], "members": [{"member": "CF4", "note": "0.8 per nm²; F partly bonded to the surface's Hf at 2.94 Å, reaching below the outermost atoms; its class is unchecked against measurements", "r²SCAN+rVV10": -0.39, "rev-vdW-DF2": -0.23, "RPBE-D3": -0.17, "HSE06-D3": -0.28, "ωB97M-V": -0.38}, {"member": "SiF4", "note": "0.8 per nm²; F bonded to the surface's Hf at 2.17 Å, hydrogen-bonded, reaching below the outermost atoms; its class is unchecked against measurements", "r²SCAN+rVV10": -1.64, "rev-vdW-DF2": -1.21, "RPBE-D3": -0.82, "HSE06-D3": -1.54, "ωB97M-V": -1.62}, {"member": "SF4", "note": "0.8 per nm²; F bonded to the surface's Hf at 2.34 Å, reaching below the outermost atoms; its class is unchecked against measurements", "r²SCAN+rVV10": -1.06, "rev-vdW-DF2": -0.8, "RPBE-D3": -0.53, "HSE06-D3": -0.79, "ωB97M-V": -0.98}, {"member": "TiF4", "note": "0.8 per nm²; Ti bonded to the surface's O at 1.98 Å, hydrogen-bonded, with 1 Ti–F bond much stretched, with 1 Hf–O bond of the slab opened; its class is unchecked against measurements; its own record has a doubt", "r²SCAN+rVV10": -2.52, "rev-vdW-DF2": -1.99, "RPBE-D3": -1.6, "HSE06-D3": -2.45, "ωB97M-V": -2.51}, {"member": "HfF4", "note": "0.8 per nm²; Hf bonded to the surface's O at 2.16 Å, hydrogen-bonded, reaching below the outermost atoms; its class is unchecked against measurements", "r²SCAN+rVV10": -3.47, "rev-vdW-DF2": -2.69, "RPBE-D3": -1.97, "HSE06-D3": -3.16, "ωB97M-V": -3.54}], "agreement": {"margin": 0.05, "all methods": {"on_each_member's_sign": {"agree": 5, "disagree": 0}, "on_each_pair's_order": {"agree": 10, "disagree": 0}}, "rev-vdW-DF2 against r²SCAN+rVV10": {"on_each_member's_sign": {"agree": 5, "disagree": 0}, "on_each_pair's_order": {"agree": 10, "disagree": 0}, "mean_difference": 0.432, "mean_absolute_difference_as_percent_of_the_mean_size": 23.8, "mean_absolute_difference_in_changes_between_members_as_percent_of_their_mean_size": 19.8}, "RPBE-D3 against r²SCAN+rVV10": {"on_each_member's_sign": {"agree": 5, "disagree": 0}, "on_each_pair's_order": {"agree": 10, "disagree": 0}, "mean_difference": 0.798, "mean_absolute_difference_as_percent_of_the_mean_size": 43.9, "mean_absolute_difference_in_changes_between_members_as_percent_of_their_mean_size": 38.7}, "HSE06-D3 against r²SCAN+rVV10": {"on_each_member's_sign": {"agree": 5, "disagree": 0}, "on_each_pair's_order": {"agree": 10, "disagree": 0}, "mean_difference": 0.172, "mean_absolute_difference_as_percent_of_the_mean_size": 9.5, "mean_absolute_difference_in_changes_between_members_as_percent_of_their_mean_size": 8.5}, "ωB97M-V against r²SCAN+rVV10": {"on_each_member's_sign": {"agree": 5, "disagree": 0}, "on_each_pair's_order": {"agree": 10, "disagree": 0}, "mean_difference": 0.01, "mean_absolute_difference_as_percent_of_the_mean_size": 2.1, "mean_absolute_difference_in_changes_between_members_as_percent_of_their_mean_size": 4.1}}}]}